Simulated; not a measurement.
{"formula": "Hf4AlBi2", "space_group": "I4/mcm", "property": "plasma frequency and Fermi velocity", "method": {"name": "r²SCAN", "program": "The DFT code and BoltzTraP2 26.3.1", "known_error": "In our tests on 28 metals, its plasma frequencies missed the measured ones by 13% in the median and were mostly too high, most of all in the magnets Fe and FeSn, at 1.7 and 2.6 times the measured."}, "notes": ["BoltzTraP2 interpolated the bands from 457 irreducible k-points. The sums over the Fermi surface are at 300 K, without spin–orbit coupling. The plasma frequency is Drude's, unscreened. All electrons are taken to have one mean free path λ, which isn't calculated. Correlations that make electrons heavier are left out.", "These are the figures of the magnetic order that is given, and can change much with that order."], "caution": "The crystal's structure or ground state is in some doubt; see the notes after the results.", "values": {"plasma_frequency_eV": 2.45, "rms_fermi_velocity_1e5_m_per_s": 2.85, "resistivity_times_mean_free_path_1e-16_ohm_m2": 26.0, "lowest_plasma_frequency_eV": 2.27, "highest_plasma_frequency_eV": 2.78, "resistivity_times_mean_free_path_along_best_axis_1e-16_ohm_m2": 20.4, "resistivity_times_mean_free_path_along_worst_axis_1e-16_ohm_m2": 30.2, "spin_polarisation_of_current_percent": 13}, "structure": {"cell": {"a": 11.053, "c": 5.315}, "sites": [["Hf", "16k", 0.0856, 0.2056, 0], ["Al", "4a", 0, 0, 0.25], ["Bi", "8h", 0.1391, 0.6391, 0]], "relaxed_in": "r²SCAN", "starting_structure": "a guess, made by putting other elements into another crystal's structure, and relaxing or resizing it with learned potentials"}, "ground_state": {"method": "r²SCAN", "program": "dft", "energy_above_hull_meV_per_atom": 12, "magnetic_order": "ferromagnetic", "kind_of_order_is_decided_in_this_method": false}, "notes_on_the_results": {"notes": ["The plasma frequency is 2.27 eV in the ab plane and 2.78 along c, with a root mean square of 2.45.", "The resistivity times λ is 30.2 × 10⁻¹⁶ Ω m² in the ab plane and 20.4 along c, with a harmonic mean of 26.0.", "The mean plasma frequency is 1.85 eV for the majority spin and 1.62 eV for the minority spin, which add in squares. In these sums the two spins have 0.26 and 0.40 states per eV and atom, with root-mean-square velocities of 3.40 and 2.42 × 10⁵ m/s. With one relaxation time, the current's spin polarisation is 13%, in favour of the majority spin.", "The remaining notes are on the crystal's structure and ground state.", "The magnetic order is undecided, since the lowest states are too close to rank with confidence. DFT often gives a metal weak moments that the real one lacks, so this one's may not be real."]}, "run_times": {"this_property": ["r²SCAN single point with band energies, 7 runs (14 atoms, 320 k-points, spin-polarised): from 36 s (bands at 78 k-points) to 1.8 min (bands at 320 k-points) on 16 vCPUs, summing to 8.1 min.", "BoltzTraP2, band interpolation and Boltzmann transport, 4 runs (14 atoms): from 4 s (16 bands, 42 irreducible k-points) to 6 s (17 bands, 457 irreducible k-points) on 4 vCPUs (AMD EPYC), summing to 21 s.", "Together these used 2.2 vCPU-hours."]}}